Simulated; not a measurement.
{"formula": "HfRuC", "space_group": "P-62m", "property": "orbital make-up of the electronic states", "method": {"name": "r²SCAN, with Löwdin's projections of the states", "program": "our DFT code", "known_error": "In our tests on 61 crystals, our DFT code and VASP agreed within 0.05 eV on a centre and 1 point on a share nine times in ten, but another choice of orbitals often changes a share by 10 to 60% of itself, and typically moves a centre by 0.1 eV, or by 0.3 for an early metal's d and 0.7 for a metal's p."}, "notes": ["Our DFT code projects the states on free atoms' orbitals, made orthogonal by Löwdin's method, and our own script averages over energy, so counts and shares are approximate.", "A shell's centre is the mean energy of the middle 80% of its filled states, over all its element's atoms, and its marks are the means around their 10% and 90% points. Its count includes its share of the bonds, so a formally empty shell has one too.", "Energies are from the Fermi level, and states are counted down to −12 eV, or −17 for Hf 5d and C 2p. A shell may have gaps between its marks, so its centre is a mean and needn't be a level. Weight in a distant band can pull a mark far out, and the centre too.", "Densities of states are of both spins, and are converged to about 5%, except beside narrow peaks and in dips. Those at the Fermi level are averaged over about 0.1 eV, so beside a steep edge they take in its tail.", "The rest of the states lies in shells that aren't named, such as most elements' outer s, or in no orbital, as between the atoms. Most metals' empty p shells aren't projected on, so their neighbours' counts and shares take in part of that weight.", "These states are calculated without spin–orbit coupling, which would split Hf 5d."], "values": {"filled_shells": {"Hf 5d": {"electrons_per_atom": 2.9, "centre_eV": -3.97, "lower_mark_eV": null, "upper_mark_eV": -1.4}, "Ru 4d": {"electrons_per_atom": 7.1, "centre_eV": -3.54, "lower_mark_eV": -6.4, "upper_mark_eV": -1.4}, "C 2p": {"electrons_per_atom": 3.3, "centre_eV": -4.71, "lower_mark_eV": -7.1, "upper_mark_eV": -1.9}}, "states_at_the_fermi_level_per_eV_per_atom": 0.43, "mean_states_per_eV_per_atom_in_ranges_from_the_fermi_level": {"−1.5 to 0 eV": 0.27, "−0.3 to 0 eV": 0.38, "0 to 0.3 eV": 0.51, "0 to 1.5 eV": 0.5}, "shares_at_the_fermi_level_percent": {"Ru 4d": 51, "Hf 5d": 30, "C 2p": 10, "the rest": 9}, "states_at_the_fermi_level_per_eV_per_atom_of_its_element": {"Hf 5d": 0.38, "Ru 4d": 0.65, "C 2p": 0.13}}, "structure": {"cell": {"a": 6.274, "c": 3.268}, "sites": [["Hf", "3f", 0.4132, 0, 0], ["Ru", "3g", 0.7603, 0, 0.5], ["C", "1a", 0, 0, 0], ["C", "2d", "1/3", "2/3", 0.5]], "relaxed_in": "r²SCAN", "starting_structure": "a guess, made by putting other elements into a known structure and scaling its cell"}, "ground_state": {"method": "r²SCAN", "program": "our DFT code", "energy_above_hull_meV_per_atom": 385, "magnetic_order": "none"}, "notes_on_the_results": {"notes": ["Part of Hf 5d lies far down, among the s bands, which pull its lower mark down to −9.2 eV, so that isn't given as a value.", "Within 1.5 eV of the Fermi level the density of states, per eV and atom and averaged over about 0.1 eV, is highest (0.80) at +1.05 eV. It stays above half of that from +0.63 to +1.28 eV. Within 1.5 eV of the Fermi level it is lowest (0.14) at −0.60 eV."]}, "run_times": {"this_property": ["Our DFT code, r²SCAN single point with density of states (9 atoms, 539 k-points, 2,880-point k-mesh for the density of states): 83 s on 4 vCPUs (AMD EPYC)."]}}